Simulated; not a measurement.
{"material": "Pnnm CaCl₂(110) on P-4m2 AlInP₂(100) [zincblende (110)]", "family": "junctions of semiconductors and insulators", "design": {"substrate": "AlInP2", "film": "CaCl2", "fit": 1}, "method": "One abrupt interface between two stoichiometric slabs in vacuum, at 0 K, with the film strained to the substrate. Indices are on the axes of each space group's standard setting. Each crystal was relaxed beforehand in r²SCAN+rVV10 in VASP. The learned potential PET-MAD ranked its faces and endings, and with D3 chose the arrangement, and but for magnetic metals and some other magnets set the film's thinning and inner displacements and each slab's far face, which DFT holds as they are. r²SCAN+rVV10 in our DFT code (PAW, 480 eV, dipole correction) relaxed up to 6 Å on each side of the interface, and the same atoms of each slab alone, for up to three pairs of endings. The values are those of the pair with the highest work of separation less the cost of its two cuts, which is the potential's less what the bare slabs gain in DFT. Band edges are those of the unstrained bulk crystals in HSE06, plus any spin–orbit shift from r²SCAN in VASP, lined up by the atoms' potentials in each slab's middle, and followed to the interface along any field there.", "check_against_measurements": {"summary": "The valence offsets were compared with published measurements on 103 pairs, whatever face was measured, and the conduction offsets on 40, many of them derived from measured gaps. They were 0.91 and 0.93 eV off (root mean square). Half of the valence offsets were within 0.38 eV, but 19 missed by over 1 eV, and the worst by 3.9 eV. Sorted afterwards, those with a face that is said to be made neutral by a partly filled plane, or with a warning of a field, did no better than predicting no change, and those with a gap of over 6 eV were about 1.2 eV off. The work and the dipole are unchecked. About a fifth of the library was added after this comparison: most of its magnets, ordered alloys and semimetals, every crystal of over 24 atoms, and those with Pr, Nd or a noble gas.", "properties": {"valence offset": {"bar": "missed, with a mean error in a change of 0.92 eV, against a bar of 0.35 and 1.76 for predicting no change", "least_change_taken_as_resolved": "0.95 eV"}, "conduction offset": {"bar": "missed, with a mean error in a change of 0.70 eV, against a bar of 0.35 and 1.42 for predicting no change", "least_change_taken_as_resolved": "0.95 eV"}}}, "warnings": ["Under this face, AlInP₂'s ordered cell has planes with unlike shares of In and Al, where a random alloy's are alike. So its bare levels and the values belong to this ordering and ending, and needn't be the alloy's.", "AlInP₂ is a small ordered cell, which stands for a crystal whose mixed atoms are usually disordered. Its gap and band edges may differ from a random one's by a few tenths of an eV.", "Nothing tests how far the two crystals would react in time, or whether this interface could be grown. Other faces, endings or oxygen contents can give very different values."], "caution": "Some of these results are doubtful; see the notes after them.", "substrate": {"formula": "AlInP2", "space_group": "P-4m2", "lattice_lengths_A": [4.0, 4.0, 5.688], "face": "(100)", "cells_in_the_ending": 1, "outer_planes_before_relaxing": "AlP, InP at 2.0 Å", "on_the_relaxed_bare_face": "each element's outermost atom lies at a depth of 0.0 Å for P, 0.7 Å for Al and 2.1 Å for In", "hse06_gap_eV": 2.19, "r2scan_rvv10_gap_without_spin_orbit_coupling_eV": 1.84, "spin_orbit_coupling_included": true, "bare_ionisation_energy_eV": 5.96, "bare_electron_affinity_eV": 3.77}, "film": {"formula": "CaCl2", "space_group": "Pnnm", "lattice_lengths_A": [6.204, 6.471, 4.142], "face": "(110)", "cells_in_the_ending": 1, "outer_planes_before_relaxing": "Cl, Ca₂Cl at 1.7 Å, Cl at 2.1 Å", "on_the_relaxed_bare_face": "each element's outermost atom lies at a depth of 0.0 Å for Cl and 1.6 Å for Ca", "note": "The lattice lengths are the unstrained crystal's, and the bare levels the strained film's.", "hse06_gap_eV": 7.04, "r2scan_rvv10_gap_without_spin_orbit_coupling_eV": 6.0, "spin_orbit_coupling_included": false, "bare_ionisation_energy_eV": 8.86, "bare_electron_affinity_eV": 1.82}, "fit": "2 cells of CaCl₂(110) on 3 of AlInP₂(100), with [001] along [010], in 68.2 Å² and 120 atoms; the film is strained by −3.5% and −4.8% in the plane and +1.2% along its normal", "values": {"valence_offset_eV": -2.97, "conduction_offset_eV": 1.88, "work_of_separation_J_per_m2": 0.55, "shortest_distance_across_A": 2.3, "interface_dipole_eV": -0.07, "alignment": "straddling (type I), with the lower conduction edge in AlInP₂ and the higher valence edge in AlInP₂"}, "standard_errors": {}, "definitions": {"valence_offset_eV": "The film's valence edge less the substrate's.", "conduction_offset_eV": "The film's conduction edge less the substrate's.", "work_of_separation_J_per_m2": "The energy to part the interface into two relaxed slabs, with the film still strained.", "shortest_distance_across_A": "The shortest distance between an atom of the substrate and one of the film.", "interface_dipole_eV": "How far joining raises the film's levels against the substrate's, from where a common vacuum level puts them."}, "search": ["the learned potential PET-MAD, with D3's dispersion, relaxed 32 placings of 2 pairs of endings, and has a work of separation of 0.56 J/m² for this one", "AlInP₂ ends, before relaxing and in one cell of its face, in AlP, InP at 2.0 Å", "CaCl₂ ends, before relaxing and in one cell of its face, in Cl, Ca₂Cl at 1.7 Å, Cl at 2.1 Å", "AlInP₂'s indices are on its ordered cell's axes, and its (100) is the (110) face of its parent zincblende"], "other_endings": ["in the same DFT with AlInP₂ ending in InP, AlP at 2.0 Å, which ranks 0.18 J/m² behind: valence offset −3.93 eV, conduction offset +0.92 eV, dipole −0.85 eV and work of separation 0.38 J/m², with a bare ionisation energy of 5.78 eV for AlInP₂ and Cl–In nearest across (its joined cell's furthest atom, of Cl, moved 1.93 Å; less sure, for a rearranged joined cell, a rearranged bare slab and a slab that may have changed form)"], "bonding": "shortest distance across 2.30 Å (Cl–Al, the film's atom first); contacts within 1.17 times their covalent radii and 0.7 Å of both atoms' shortest: Cl–Al 4.4 per nm² at 2.30–2.43 Å, Ca–P 2.9 per nm² at 2.90–3.06 Å", "structure": {"cell_A": [[4.0, 0.0, 0.0], [0.0, 17.064, 0.0], [0.0, 0.0, 56.0]], "symbols": "In P Al P In P Al P In P Al P In P Al P In P Al P In P Al P In P Al P In P Al P In P Al P In P Al P In P Al P In P Al P In P Al P In P Al P In P Al P Cl Cl Ca Ca Cl Cl Cl Cl Ca Ca Cl Cl Cl Cl Ca Ca Cl Cl Cl Cl Ca Ca Cl Cl Cl Cl Ca Ca Cl Cl Cl Cl Ca Ca Cl Cl Cl Cl Ca Ca Cl Cl Cl Cl Ca Ca Cl Cl Cl Cl Ca Ca Cl Cl Cl Cl Ca Ca Cl Cl", "substrate_atoms": 60, "positions_from_the_learned_potential_A": [[3.99, 16.64, 8.01], [1.99, 3.94, 7.43], [2.0, 2.82, 9.52], [4.0, 1.53, 9.57], [0.0, 17.05, 11.61], [2.0, 4.11, 11.56], [2.0, 2.84, 13.58], [0.0, 1.55, 13.58], [0.0, 0.0, 15.58], [2.0, 4.14, 15.58], [2.0, 2.84, 17.58], [0.0, 1.55, 17.58], [0.0, 0.0, 19.58], [2.0, 4.14, 19.58], [1.99, 2.85, 21.55], [3.99, 1.57, 21.57], [0.02, 0.02, 23.58], [1.96, 4.19, 23.51], [2.02, 2.68, 25.28], [0.01, 1.5, 25.64], [3.99, 5.27, 8.01], [1.99, 9.63, 7.43], [2.0, 8.51, 9.52], [4.0, 7.22, 9.57], [0.0, 5.67, 11.61], [2.0, 9.79, 11.56], [2.0, 8.53, 13.58], [0.0, 7.24, 13.58], [0.0, 5.69, 15.58], [2.0, 9.83, 15.58], [2.0, 8.53, 17.58], [0.0, 7.24, 17.58], [0.0, 5.69, 19.58], [2.0, 9.83, 19.58], [1.99, 8.54, 21.58], [3.99, 7.23, 21.61], [3.95, 5.73, 23.68], [1.98, 9.78, 23.6], [1.91, 8.27, 25.42], [3.94, 7.03, 25.86], [3.99, 10.95, 8.01], [1.99, 15.31, 7.43], [2.0, 14.2, 9.52], [4.0, 12.9, 9.57], [0.0, 11.36, 11.61], [2.0, 15.48, 11.56], [2.0, 14.22, 13.58], [0.0, 12.93, 13.58], [0.0, 11.38, 15.58], [2.0, 15.51, 15.58], [2.0, 14.22, 17.58], [0.0, 12.93, 17.58], [0.0, 11.38, 19.58], [2.0, 15.51, 19.58], [2.0, 14.15, 21.52], [0.0, 12.85, 21.64], [3.99, 11.38, 23.77], [2.02, 15.58, 23.38], [1.99, 14.16, 25.22], [0.0, 13.02, 25.73], [1.19, 1.16, 48.57], [3.19, 14.87, 47.71], [1.19, 4.79, 46.74], [3.19, 0.5, 46.97], [3.19, 3.12, 46.18], [1.19, 17.03, 45.11], [1.19, 5.18, 44.08], [3.19, 2.08, 42.8], [1.19, 0.4, 42.33], [3.19, 4.67, 42.33], [3.19, 15.79, 41.87], [1.19, 4.38, 40.52], [1.19, 0.87, 39.62], [3.19, 15.06, 38.27], [1.19, 4.85, 37.8], [3.19, 0.58, 37.8], [3.19, 3.17, 37.34], [1.19, 0.3, 35.99], [1.19, 13.85, 35.09], [3.19, 2.44, 33.74], [1.19, 0.76, 33.27], [3.19, 5.03, 33.27], [3.19, 16.15, 32.8], [1.03, 4.63, 31.32], [1.49, 1.3, 29.84], [3.41, 15.24, 29.66], [1.35, 13.63, 28.79], [3.52, 0.4, 28.28], [2.22, 3.85, 27.36], [1.69, 15.8, 26.92], [1.19, 9.7, 48.57], [3.19, 6.33, 47.71], [1.19, 13.32, 46.74], [3.19, 9.03, 46.97], [3.19, 11.65, 46.18], [1.19, 8.49, 45.11], [1.19, 13.71, 44.08], [3.19, 10.61, 42.8], [1.19, 8.94, 42.33], [3.19, 13.2, 42.33], [3.19, 7.26, 41.87], [1.19, 12.91, 40.52], [1.19, 9.41, 39.62], [3.19, 6.53, 38.27], [1.19, 13.38, 37.8], [3.19, 9.12, 37.8], [3.19, 11.7, 37.34], [1.19, 8.83, 35.99], [1.19, 5.32, 35.09], [3.19, 10.97, 33.74], [1.19, 9.3, 33.27], [3.19, 13.56, 33.27], [3.19, 7.62, 32.8], [1.23, 13.17, 31.56], [1.46, 9.7, 30.66], [2.3, 6.91, 29.21], [0.27, 5.33, 28.47], [3.54, 9.32, 28.9], [3.35, 11.91, 29.05], [1.62, 9.86, 27.06]], "relaxed_positions_A": [[3.99, 16.64, 8.01], [1.99, 3.94, 7.43], [2.0, 2.82, 9.52], [4.0, 1.53, 9.57], [0.0, 17.05, 11.61], [2.0, 4.11, 11.56], [2.0, 2.84, 13.58], [0.0, 1.55, 13.58], [0.0, 0.0, 15.58], [2.0, 4.14, 15.58], [2.0, 2.84, 17.58], [0.0, 1.55, 17.58], [0.0, 0.0, 19.58], [2.0, 4.14, 19.58], [1.99, 2.85, 21.55], [3.99, 1.57, 21.58], [0.02, 0.03, 23.59], [1.97, 4.19, 23.53], [2.02, 2.68, 25.29], [0.02, 1.5, 25.67], [3.99, 5.27, 8.01], [1.99, 9.63, 7.43], [2.0, 8.51, 9.52], [4.0, 7.22, 9.57], [0.0, 5.67, 11.61], [2.0, 9.79, 11.56], [2.0, 8.53, 13.58], [0.0, 7.24, 13.58], [0.0, 5.69, 15.58], [2.0, 9.83, 15.58], [2.0, 8.53, 17.58], [0.0, 7.24, 17.58], [0.0, 5.69, 19.58], [2.0, 9.83, 19.58], [1.99, 8.54, 21.58], [3.99, 7.23, 21.62], [3.96, 5.73, 23.68], [1.99, 9.79, 23.6], [1.92, 8.28, 25.43], [3.94, 7.04, 25.88], [3.99, 10.95, 8.01], [1.99, 15.31, 7.43], [2.0, 14.2, 9.52], [4.0, 12.9, 9.57], [0.0, 11.36, 11.61], [2.0, 15.48, 11.56], [2.0, 14.22, 13.58], [0.0, 12.93, 13.58], [0.0, 11.38, 15.58], [2.0, 15.51, 15.58], [2.0, 14.22, 17.58], [0.0, 12.93, 17.58], [0.0, 11.38, 19.58], [2.0, 15.51, 19.58], [2.0, 14.16, 21.52], [0.0, 12.85, 21.65], [3.99, 11.38, 23.79], [2.02, 15.59, 23.4], [1.98, 14.16, 25.23], [-0.01, 13.01, 25.76], [1.2, 1.13, 48.55], [3.2, 14.83, 47.69], [1.2, 4.76, 46.72], [3.2, 0.46, 46.95], [3.2, 3.08, 46.17], [1.2, 16.99, 45.09], [1.2, 5.14, 44.06], [3.2, 2.05, 42.79], [1.2, 0.37, 42.32], [3.2, 4.64, 42.32], [3.2, 15.76, 41.85], [1.2, 4.35, 40.5], [1.2, 0.84, 39.6], [3.2, 15.03, 38.25], [1.2, 4.82, 37.78], [3.2, 0.55, 37.78], [3.2, 3.14, 37.32], [1.2, 0.26, 35.97], [1.2, 13.82, 35.07], [3.2, 2.41, 33.72], [1.2, 0.73, 33.25], [3.2, 5.0, 33.25], [3.2, 16.12, 32.79], [1.06, 4.61, 31.33], [1.48, 1.24, 29.94], [3.41, 15.21, 29.66], [1.36, 13.61, 28.75], [3.51, 0.39, 28.3], [2.24, 3.81, 27.43], [1.67, 15.81, 26.95], [1.2, 9.66, 48.55], [3.2, 6.3, 47.69], [1.2, 13.29, 46.72], [3.2, 9.0, 46.95], [3.2, 11.62, 46.17], [1.2, 8.46, 45.09], [1.2, 13.68, 44.06], [3.2, 10.58, 42.79], [1.2, 8.9, 42.32], [3.2, 13.17, 42.32], [3.2, 7.22, 41.85], [1.2, 12.88, 40.5], [1.2, 9.37, 39.6], [3.2, 6.5, 38.25], [1.2, 13.35, 37.78], [3.2, 9.08, 37.78], [3.2, 11.67, 37.32], [1.2, 8.8, 35.97], [1.2, 5.29, 35.07], [3.2, 10.94, 33.72], [1.2, 9.26, 33.25], [3.2, 13.53, 33.25], [3.2, 7.58, 32.79], [1.24, 13.16, 31.56], [1.46, 9.71, 30.66], [2.31, 6.92, 29.22], [0.28, 5.36, 28.41], [3.55, 9.31, 28.89], [3.36, 11.9, 29.07], [1.62, 9.87, 27.07]], "largest_force_eV_per_A": 0.076}, "notes_on_the_results": {"warnings": ["In the slab of CaCl₂, the elements' potentials have shifted from the bulk's by amounts that differ by 0.29 eV, and their mean places its edges.", "The joined cell has rearranged, moving an atom of Cl in CaCl₂ by 1.9 Å, and another search could end elsewhere.", "Alone, the slab of CaCl₂ has rearranged, moving an atom of Cl by 1.3 Å. Its bare levels are that slab's, and the work is measured against it.", "In the joined cell, through much of the slab of CaCl₂, some distances between neighbours have changed by about 0.4 Å beyond any strain, so it may no longer have the structure that is named."]}, "run_times": ["structure search with the learned potential PET-MAD and D3 (120 atoms): 139 s on 16 vCPUs (Intel Xeon).", "r²SCAN+rVV10 potentials and edges of a bulk crystal in our DFT code, 2 runs (4 to 6 atoms): 4 to 5 s each on 16 vCPUs (AMD EPYC).", "HSE06 band edges of a bulk crystal in our DFT code, 2 runs (4 to 6 atoms): 7 to 8 s each on 16 vCPUs (AMD EPYC).", "r²SCAN+rVV10 relaxation of a slab in our DFT code, 5 runs (60 to 120 atoms): 60 to 312 s each on 16 vCPUs (AMD EPYC, Intel Xeon).", "r²SCAN+rVV10 single point of a slab in our DFT code, 5 runs (60 to 120 atoms): 35 to 249 s each on 16 vCPUs (AMD EPYC, Intel Xeon)."]}